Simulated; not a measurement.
{"series": "Adsorption of oxidants on bare Cu₂O(111)", "what_changes": "the oxidant", "about": "These values are gathered from the members' own records, and the series may have further members that aren't given here. A pair of members is compared in the methods that have both. The methods disagree on it if two put it in opposite orders, each by more than any stated margin, and it's otherwise too close to tell if one is within that margin. Signs are counted likewise. A percentage is null where the mean size is within the margin. Agreement between methods doesn't show that they're right.", "quantities": [{"quantity": "adsorption energy, in eV", "methods_and_checks": ["Plane-wave PAW DFT, with one adsorbate in a periodic slab's cell. A learned potential proposed the poses, r²SCAN+rVV10 relaxed the best, and the other functionals took its lowest structure, which they relaxed again on metals and left as it was elsewhere, so another form may be lower in them. Each value is for the lowest structure found in which the adsorbate stays whole, counted from the clean slab and the free adsorbate, and is negative for binding. A member that reacted in every start, or in effect in its lowest structure, is missing. Reactions weren't searched for and no barrier was calculated, so a member with no remark on a lower product may be only metastable too. Members can also differ in their cell, as each one's coverage shows, and unlike surfaces in their slab's thickness and in how fully they're ended."], "members": [{"member": "H2O", "note": "0.8 per nm²; O bonded to the surface's Cu at 1.94 Å, hydrogen-bonded; counted from another form of the clean slab, 0.12 eV below its first in r²SCAN+rVV10", "r²SCAN+rVV10": -1.04, "rev-vdW-DF2": -0.91, "RPBE-D3": -0.92, "HSE06-D3": -1.07, "ωB97M-V": -1.21}, {"member": "H2O2", "note": "0.8 per nm²; O bonded to the surface's Cu at 1.91 Å, hydrogen-bonded; counted from another form of the clean slab, 0.11 eV below its first in r²SCAN+rVV10; the search also met a lower product of a reaction, at -3.52 eV in r²SCAN+rVV10", "r²SCAN+rVV10": -1.21, "rev-vdW-DF2": -1.06, "RPBE-D3": -1.07, "HSE06-D3": -1.18, "ωB97M-V": -1.29}, {"member": "O2", "note": "0.8 per nm²; O bonded to the surface's Cu at 1.89 Å; counted from another form of the clean slab, 0.11 eV below its first in r²SCAN+rVV10; its class is unchecked against measurements", "r²SCAN+rVV10": -0.89, "rev-vdW-DF2": -0.74, "RPBE-D3": -0.34, "HSE06-D3": 0.19, "ωB97M-V": 0.52}, {"member": "O3", "note": "0.8 per nm²; O bonded to the surface's Cu at 1.83 Å; counted from a metastable form of the clean slab; on a denser k-mesh than usual; this state may have a partly filled band, so its energy may depend more than usual on the coverage; its own record has a doubt", "r²SCAN+rVV10": -2.6, "rev-vdW-DF2": -2.14, "RPBE-D3": -1.72}, {"member": "N2O", "note": "0.8 per nm²; N bonded to the surface's Cu at 1.83 Å; counted from a metastable form of the clean slab; its own record has a doubt", "r²SCAN+rVV10": -0.77, "rev-vdW-DF2": -0.72, "RPBE-D3": -0.6, "HSE06-D3": -0.71, "ωB97M-V": -0.66}, {"member": "CO2", "note": "0.8 per nm²; O bonded to the surface's Cu at 2.12 Å; counted from a metastable form of the clean slab; its own record has a doubt", "r²SCAN+rVV10": -0.38, "rev-vdW-DF2": -0.25, "RPBE-D3": -0.15, "HSE06-D3": -0.36, "ωB97M-V": -0.44}], "agreement": {"margin": 0.05, "all methods": {"on_each_member's_sign": {"agree": 5, "disagree": 1}, "on_each_pair's_order": {"agree": 13, "disagree": 2}}, "rev-vdW-DF2 against r²SCAN+rVV10": {"on_each_member's_sign": {"agree": 6, "disagree": 0}, "on_each_pair's_order": {"agree": 14, "disagree": 0, "too_close_to_tell": 1}, "mean_difference": 0.178, "mean_absolute_difference_as_percent_of_the_mean_size": 15.5, "mean_absolute_difference_in_changes_between_members_as_percent_of_their_mean_size": 16.9}, "RPBE-D3 against r²SCAN+rVV10": {"on_each_member's_sign": {"agree": 6, "disagree": 0}, "on_each_pair's_order": {"agree": 14, "disagree": 1}, "mean_difference": 0.348, "mean_absolute_difference_as_percent_of_the_mean_size": 30.3, "mean_absolute_difference_in_changes_between_members_as_percent_of_their_mean_size": 40.5}, "HSE06-D3 against r²SCAN+rVV10": {"on_each_member's_sign": {"agree": 4, "disagree": 1}, "on_each_pair's_order": {"agree": 8, "disagree": 2}, "mean_difference": 0.232, "mean_absolute_difference_as_percent_of_the_mean_size": 28.4, "mean_absolute_difference_in_changes_between_members_as_percent_of_their_mean_size": 117.1}, "ωB97M-V against r²SCAN+rVV10": {"on_each_member's_sign": {"agree": 4, "disagree": 1}, "on_each_pair's_order": {"agree": 8, "disagree": 2}, "mean_difference": 0.242, "mean_absolute_difference_as_percent_of_the_mean_size": 42.7, "mean_absolute_difference_in_changes_between_members_as_percent_of_their_mean_size": 173.6}}}]}